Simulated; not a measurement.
{"formula": "Fr3P2", "space_group": "C2/c", "property": "orbital make-up of the electronic states", "method": {"name": "r²SCAN+rVV10, with Löwdin's projections of the states", "program": "our DFT code", "known_error": "In our tests on 61 crystals, our DFT code and VASP agreed within 0.05 eV on a centre and 1 point on a share nine times in ten, but another choice of orbitals often changes a share by 10 to 60% of itself, and typically moves a centre by 0.1 eV, or by 0.3 for an early metal's d and 0.7 for a metal's p."}, "notes": ["Our DFT code projects the states on free atoms' orbitals, made orthogonal by Löwdin's method, and our own script averages over energy, so counts and shares are approximate.", "A shell's centre is the mean energy of the middle 80% of its filled states, over all its element's atoms, and its marks are the means around their 10% and 90% points. Its count includes its share of the bonds, so a formally empty shell has one too.", "Energies are from the Fermi level, and states are counted down to −17 eV. A shell may have gaps between its marks, so its centre is a mean and needn't be a level. Weight in a distant band can pull a mark far out, and the centre too.", "Densities of states are of both spins, and are converged to about 5%, except beside narrow peaks and in dips. Those at the Fermi level are averaged over about 0.1 eV, so beside a steep edge they take in its tail.", "The empty d shell of Fr isn't projected on, though those of Ca, Sr and Ba are. So the other atoms' figures take in part of that weight, and can read up to about a fifth higher than they would beside one of those three.", "The rest of the states lies in shells that aren't named, such as most elements' outer s, or in no orbital, as between the atoms. Most metals' empty p shells aren't projected on, so their neighbours' counts and shares take in part of that weight.", "The values leave out spin–orbit coupling.", "The remaining notes are on the crystal's structure and ground state.", "Nearly all the compounds of Fr from which the hull is built are copies of like elements' compounds, so a missing competing phase is likelier than usual."], "caution": "The crystal's structure or ground state is in some doubt; see the notes after the results.", "values": {"filled_shells": {"P 3p": {"electrons_per_atom": 4.2, "centre_eV": -2.21, "lower_mark_eV": -5.9, "upper_mark_eV": -0.3}}, "states_at_the_fermi_level_per_eV_per_atom": 0.46, "mean_states_per_eV_per_atom_in_ranges_from_the_fermi_level": {"−1.5 to 0 eV": 0.4, "−0.3 to 0 eV": 0.55, "0 to 0.3 eV": 0.61, "0 to 1.5 eV": 0.21}, "shares_at_the_fermi_level_percent": {"P 3p": 80, "the rest": 20}, "states_at_the_fermi_level_per_eV_per_atom_of_its_element": {"P 3p": 0.92}}, "structure": {"cell": {"a": 9.258, "b": 9.531, "c": 9.301, "beta": 104.55}, "sites": [["Fr", "4e", 0, 0.1766, 0.25], ["Fr", "8f", 0.2044, 0.4589, 0.9724], ["P", "8f", 0.0763, 0.1982, 0.6797]], "relaxed_in": "r²SCAN+rVV10", "starting_structure": "a guess, made by putting other elements into a structure that a learned potential had relaxed, and scaling its cell"}, "ground_state": {"method": "r²SCAN+rVV10", "program": "our DFT code", "energy_above_hull_meV_per_atom": 5, "magnetic_order": "ferromagnetic", "kind_of_order_is_decided_in_this_method": false}, "notes_on_the_results": {"notes": ["Within 1.5 eV of the Fermi level the density of states, per eV and atom and averaged over about 0.1 eV, is highest (0.92) at −0.35 eV. It stays above half of that from −0.83 to −0.12 eV. Unaveraged, it is under 0.002, as in a gap or a very light band, from about −2.09 to −1.14 eV.", "The remaining notes are on the crystal's structure and ground state.", "DFT often gives a metal weak moments that the real one lacks, so this one's may not be real."]}, "run_times": {"this_property": ["Our DFT code, r²SCAN+rVV10 single point with density of states (10 atoms, 144 k-points, 800-point k-mesh for the density of states, spin-polarised): 3.8 min on 16 vCPUs (Intel Xeon)."]}}